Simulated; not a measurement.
{"reaction": "Hf(N(CH3)2)4 + Si(NH2)4 → Hf(NHSi(NH2)3)(N(CH3)2)3 + HN(CH3)2", "site": "Si(NH2)4 stands for an amino group. The surface is silicon nitride.", "what": "Exchange. It breaks Hf–N and H–N, and makes Hf–N and H–N.", "about": "In area-selective deposition, unwanted growth often starts at a few sites or flaws of the surface that should stay bare. This is one first reaction at such a site, of a precursor, a fragment of one, an inhibitor, a co-reactant or a by-product. The second reactant is a small molecule that stands for one site of a surface, and its other groups only cap the bonds that would go on into the solid. It's free in the gas, so it lacks the solid's stiffness, crowding and neighbouring sites, and a cap that bends round and binds can set a value or a trend. Each molecule is taken as a monomer, though some dimerise, as many of Al's do. The entropies and rates are those of two free molecules, so they don't give a chance of sticking to a surface. The reaction was listed by rule, so the same pair may react faster in another way, and its molecules may never have been made. A complex may be held by a cap, and needn't be the lowest. Formulas show which atoms were joined at the start, and no multiple bonds.", "method": {"program": "PySCF 2.15.1, in Gaussian basis sets with density fitting. Elements beyond Kr have scalar-relativistic core potentials, and lighter ones no relativity.", "search": "The learned potential OrbMol-v2 searched each molecule's shapes, conformers and spins. It sought the path from random guesses with the bonds half made, and by drawing the free molecules together, and followed each saddle down on both sides. Isomers of one complex are taken to interconvert freely.", "structures": "The lowest few forms of each molecule and the lowest path's saddles were relaxed in ωB97X-D3(BJ), in def2-TZVP with def2-SVP on C and H. So were that path's intermediates, and the reactants' complex and the deepest one where the potential binds them by over 34 kJ/mol, in one whole spin. That functional also gave the harmonic vibrations (by finite differences), the dipoles, the Mayer bond orders and the Hirshfeld charges, whose free atoms are spherical, spin-restricted Hartree–Fock ones.", "energies": "Single points on those structures in def2-TZVPD, with no counterpoise correction. ωB97M-V is the main method, and each molecule has the spin that is lowest in it. Open shells are unrestricted, and so is a singlet saddle, pair's complex or molecule with a partly filled d shell, where ωB97X-D3(BJ) finds that lower. Those states were tested for stability only in that functional, from which the others start. The d⁰ molecules of Cr, Ru and Os were tested too, unless a doubt says otherwise, but are taken as open shells only where all four functionals prefer that by 8 kJ/mol or more, since exact exchange favours it. Other singlet molecules are restricted and untested. r²SCAN has no exact exchange, and usually puts barriers too low. Spin–orbit coupling is left out, but for the levels of free O, OH and halogen atoms, which are from separate first-order PBE0 runs in our DFT code.", "thermal_terms": "Ideal gases at 1 bar, of rigid rotors with unscaled harmonic vibrations, each in one conformer. The entropy of modes under about 100 cm⁻¹ is damped by Grimme's formula. All the methods share these terms.", "rates": "Transition-state theory from the free reactants over each saddle, with Eckart's tunnelling. That is in series with their meeting, as hard spheres 5 Å across, and with the products' parting, by detailed balance with such a meeting (or for a single product, with its falling apart at kT/h). They're forward rates, in the limit of high pressure, with any complex in a steady state. An error of 10 kJ/mol changes one eightfold at 300 °C. The shared entropies' error can be tenfold too, and isn't in the spread."}, "known_errors": ["Against measurements on small molecules, ωB97M-V missed three of our five marks. Its reaction enthalpies are off by 7 kJ/mol on average (8%) in 27 cases with no transition metal, which passed, and by 20 (24%) in 14 with one, which missed. Its 16 rates of abstraction are off threefold on average, which passed. Its 12 other rates are off twentyfold, and their changes between like cases by 106%, which missed. The worst are its only two of transition metals: Ti(NMe2)4 with NH3 is ten million times too slow, for no known reason, and Fe(CO)4 with H2, which changes spin, 20,000 times too fast. Its 20 activation energies are off by 7 kJ/mol (42%), which missed. In that order CCSD(T), which lacks that Ti case, is off by 6%, 16%, elevenfold, eightfold and 21%. Four more cases have no calculated rate. Nearly all the rates are of silanes and germanes, and none is of Mo, W, Ru, Rh or Ir, nor of an exchange between centres, a silylation, an addition to an oxo or a transfer of O.", "In 47 random cases with a rate, most of them small, a separate search from other random starts gave one over ten times higher in 1 (2%), by 300,000 times, and over ten times lower in 2.", "DFT refines only the potential's lowest saddle for a stage, unless that fails. ", "No site's model was checked against a measurement on a surface. So a small difference between two sites may be chance."], "molecules": {"Hf(N(CH3)2)4": {"spin": "singlet", "reacting_bonds": ["Hf–N 2.05 Å, order 1.04"], "charges_e": ["Hf +0.70"], "dipole_D": 0.01, "symmetry_number": 2}, "Si(NH2)4": {"spin": "singlet", "reacting_bonds": ["H–N 1.01 Å, order 0.95"], "dipole_D": 0.01, "symmetry_number": 4}, "Hf(NHSi(NH2)3)(N(CH3)2)3": {"spin": "singlet", "reacting_bonds": ["Hf–N 2.11 Å, order 0.91"], "charges_e": ["Hf +0.68"], "dipole_D": 2.91, "symmetry_number": 1}, "HN(CH3)2": {"spin": "singlet", "reacting_bonds": ["H–N 1.01 Å, order 0.98"], "dipole_D": 1.07, "symmetry_number": 1}}, "reaction_enthalpy_at_298_K_kJ_mol": {"ωB97M-V": -45.6, "PW6B95-D3(BJ)": -45.9, "PBE0-D3(BJ)": -42.9, "r²SCAN-D4": -40.0, "range": "5.9 kJ/mol, 14% of their mean size", "signs": "agree"}, "of_which_zero_point_kJ_mol": 3.7, "reaction_entropy_at_298_K_J_mol_K": 0.7, "ωB97M-V_reaction_free_energy_at_1_bar_kJ_mol": {"100 °C": -45.8, "200 °C": -45.7, "300 °C": -45.5, "400 °C": -45.3}, "paths": [{"whole_spin": "singlet", "tries": 224, "path": "The lowest found. A lower one may exist.", "stages": [{"saddle_between": "the reactants' complex and the products' complex, by descents on the potential, whose saddle is like this one", "imaginary_mode_cm-1": "1085i", "enthalpy_over_the_free_reactants_at_298_K_kJ_mol": {"ωB97M-V": -36.1, "PW6B95-D3(BJ)": -31.6, "PBE0-D3(BJ)": -33.0, "r²SCAN-D4": -33.2, "range": "4.5 kJ/mol, 13% of their mean size", "signs": "agree"}, "of_which_zero_point_kJ_mol": 1.2, "entropy_at_298_K_J_mol_K": -218.3, "parting": ["Hf–N 2.33 Å, order 0.52", "H–N 1.21 Å, order 0.52"], "forming": ["Hf–N 2.41 Å, order 0.40", "H–N 1.41 Å, order 0.33"], "other_bonds_between_the_two": ["Hf–N 2.43 Å, order 0.39"], "charge_on_the_first_reactants_atoms_e": -0.15, "structure_Å": "Hf 0.00 0.00 0.00; C -0.77 -2.80 -1.29; H -0.78 -2.97 -2.39; H 0.23 -3.05 -0.92; H -1.48 -3.53 -0.85; N -1.12 -1.44 -0.96; C -2.46 -1.11 -1.42; H -2.70 -0.06 -1.17; H -3.23 -1.75 -0.96; H -2.55 -1.21 -2.52; C 2.44 -1.18 -1.67; H 2.14 -0.25 -2.17; H 2.00 -2.02 -2.24; H 3.54 -1.27 -1.75; N 2.00 -1.16 -0.28; C 2.54 -2.31 0.43; H 2.01 -3.26 0.20; H 3.60 -2.47 0.18; H 2.49 -2.16 1.52; C -2.63 0.30 1.72; H -2.68 0.53 2.80; H -2.53 -0.79 1.60; H -3.61 0.58 1.29; N -1.54 0.98 1.05; C -1.76 2.41 1.02; H -0.93 2.93 0.52; H -2.69 2.68 0.48; H -1.86 2.85 2.04; C -0.04 1.23 -2.83; H -0.54 0.25 -2.96; H -0.76 2.01 -3.16; H 0.82 1.26 -3.53; N 0.37 1.43 -1.45; C 1.05 2.69 -1.30; H 1.99 2.74 -1.90; H 0.42 3.54 -1.64; H 1.31 2.88 -0.25; N 0.20 -1.07 2.18; H 0.61 -1.99 2.15; H -0.69 -1.12 2.65; Si 1.25 0.22 2.83; N 1.84 0.79 1.33; H 2.31 1.68 1.28; H 2.23 -0.05 0.55; N 0.23 1.20 3.77; H 0.62 1.82 4.46; H -0.59 1.60 3.32; N 2.51 -0.31 3.86; H 2.37 -0.64 4.79; H 3.43 -0.52 3.50"}], "lowest_complexes_found": [{"what": "the products' complex", "enthalpy_over_the_free_reactants_at_298_K_kJ_mol": {"ωB97M-V": -112.1, "PW6B95-D3(BJ)": -108.6, "PBE0-D3(BJ)": -96.6, "r²SCAN-D4": -96.3, "range": "15.8 kJ/mol, 15% of their mean size", "signs": "agree"}, "entropy_at_298_K_J_mol_K": -206.7, "parting": ["Hf–N 2.48 Å, order 0.30", "H–N 2.77 Å, order 0.00"], "forming": ["Hf–N 2.17 Å, order 0.81", "H–N 1.01 Å, order 0.93"], "other_bonds_between_the_two": ["Hf–Si 3.01 Å, order 0.13", "Hf–N 2.44 Å, order 0.42"], "charge_on_the_first_reactants_atoms_e": 0.01}, {"what": "the reactants' complex", "enthalpy_over_the_free_reactants_at_298_K_kJ_mol": {"ωB97M-V": -79.3, "PW6B95-D3(BJ)": -82.9, "PBE0-D3(BJ)": -69.3, "r²SCAN-D4": -63.9, "range": "19.0 kJ/mol, 26% of their mean size", "signs": "agree"}, "entropy_at_298_K_J_mol_K": -237.2, "parting": ["Hf–N 2.33 Å, order 0.46", "H–N 1.01 Å, order 0.92"], "forming": ["Hf–N 2.42 Å, order 0.39", "H–N 2.68 Å, order 0.00"], "other_bonds_between_the_two": ["Hf–N 2.42 Å, order 0.39", "N–Si 2.00 Å, order 0.70"], "charge_on_the_first_reactants_atoms_e": -0.06}]}], "rates": {"°C": [100, 200, 300, 400], "log10_rate_constant_cm3_per_molecule_and_s": {"ωB97M-V": [-12.7, -13.5, -13.9, -14.2], "PW6B95-D3(BJ)": [-13.3, -14.0, -14.4, -14.6], "PBE0-D3(BJ)": [-13.1, -13.8, -14.2, -14.5], "r²SCAN-D4": [-13.1, -13.8, -14.2, -14.5], "range": [0.6, 0.5, 0.5, 0.4]}, "ωB97M-V_log10_chance_per_collision": [-3.1, -3.9, -4.4, -4.8], "ωB97M-V_limited_at_300_°C_by": "a saddle", "ωB97M-V_tunnelling_factor_at_the_highest_saddle": [1.0, 1.0, 1.0, 1.0]}, "doubts": ["Some of these results are doubtful; see the notes after them."], "notes_on_the_results": {"doubts": ["In the product the new group has bent back and binds the metal again (Hf–N 2.48 Å, order 0.31), which lowers its enthalpy and entropy. A surface may not allow that, unless it's by a neighbouring group of the site itself.", "The highest saddle is also held by another of the model's groups (Hf–N 2.43 Å, order 0.39). Unless that is a neighbouring group of the site itself, a surface may not offer it, so the saddle may lie too low.", "Its highest saddle lies below the free reactants in electronic energy, where transition-state theory overstates the rate. No barrier was sought on the way into the complex before it."]}, "run_times": ["search over shapes, conformers and spins, with the learned potential OrbMol-v2, 2 runs (37 to 40 atoms): 162 to 169 s each on 16 vCPUs (AMD EPYC, Intel Xeon).", "ωB97X-D3(BJ) relaxations and vibrations, and single points in four functionals, in PySCF (37 atoms): 4,979 s on 16 vCPUs (Intel Xeon).", "search over shapes, conformers and spins, with the learned potential OrbMol-v2, 2 runs (10 to 13 atoms): 25 to 44 s each on 4 vCPUs (AMD EPYC).", "ωB97X-D3(BJ) relaxations and vibrations, and single points in four functionals, in PySCF (13 atoms): 249 s on 8 vCPUs (AMD EPYC).", "ωB97X-D3(BJ) relaxations and vibrations, and single points in four functionals, in PySCF (40 atoms): 5,501 s on 32 vCPUs (AMD EPYC).", "ωB97X-D3(BJ) relaxations and vibrations, and single points in four functionals, in PySCF (10 atoms): 95 s on 4 vCPUs (AMD EPYC).", "search for a reaction's path, with the learned potential OrbMol-v2 (50 atoms): 3,096 s on 16 vCPUs (AMD EPYC).", "ωB97X-D3(BJ) saddle search and vibrations, and single points in four functionals, in PySCF (50 atoms): 20,000 s on 32 vCPUs (Intel Xeon).", "ωB97X-D3(BJ) relaxation of a complex, its vibrations, and single points in four functionals, in PySCF, 2 runs (50 atoms): 17,289 to 21,164 s each on 32 vCPUs (AMD EPYC).", "search for a reaction's path, with the learned potential OrbMol-v2 (50 atoms): 4,335 s on 32 vCPUs (AMD EPYC)."]}